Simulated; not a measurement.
{"film": "amorphous InGaZnO₄ (cooled at 270 K/ps)", "defect": "one added Cl", "series": "Added Cl atoms in amorphous InGaZnO₄ (cooled at 270 K/ps), from site to site", "method": "Plane-wave PAW DFT in our DFT code, at the one k-point (¼, ¼, ¼) and at the film's own fixed lattice. r²SCAN found the structures, with the middle of a smooth cutoff at 330 eV in the searches and then at 540 eV. HSE06, DD-PBE0 and HISS are single points at those structures, at 510 eV. DD-PBE0 has 1/ε∞ = 0.279 of exact exchange, by the film's calculated ε∞, and HISS is a double range-separated hybrid. An even number of electrons was relaxed without spin, and then tested for a lower magnetic state in r²SCAN, but not in the hybrids. \"HSE06, relaxed\" is no single point, but has each structure converged again in HSE06. At each charge DFT relaxed starting structures about the site. Where a first round of those gave a form of the wanted sort, with an even number of electrons, a learned potential proposed more. The lowest form of that sort was taken, which needn't be the lowest in the cell. Where hops were searched, it then settled, step by step, into any lower minimum that it reaches with its charge kept, either over less than 0.2 eV or, if that minimum is no hop away, by a way no higher than its lowest hop. The film wasn't annealed about it. Only the ion Cl⁻ was searched, between the film's atoms or in the place of an O that it pushes out. The first starts lay within about 3.5 Å of the chosen O, and were followed wherever they relaxed to. A hop moves the defect by over 1.5 Å, or changes which anions are bonded to each other. It keeps its charge all the way, and in r²SCAN has a barrier back of at least 0.15 eV. Ways on which the charge leaves for a band weren't aimed at, and don't count. A move of under 2.5 Å counts only if the ion both loses a metal and gains one. Changing places with an O was hardly searched. A hop may only cross the void that it's in, and leaving that can take several times as much, so the lowest doesn't show how mobile it is. A hop's barrier is r²SCAN's highest saddle over the start, with no zero-point energy or correction for images. Where it has several, those within 0.1 eV of that one were tested too, and some lower ones, as where its prefactor is large. Its rate adds the waiting time over any of them that lengthens the wait by a quarter or more in some method. An untested one may still be the slowest. A rate is along that one way, and counts no time in any minimum but the start. A hop's end may fall further. A single hop may be undone, so these aren't the activation energies of diffusion. Climbing-image nudged elastic bands (NEBs) ran towards the likeliest neighbouring minima. A saddle was sought at each hump, and any that converged was relaxed down both sides, until saddles, or NEBs with no hump, joined the two ends, or a few rounds had run. The lowest hops found are given, with each sort of end in turn. Rates are from harmonic transition-state theory with quantum modes and no thermal expansion, times Skodje and Truhlar's tunnelling factor for a parabolic barrier. A prefactor is one saddle's rate divided by exp(−barrier/kT), so it includes the zero-point energy, which the barrier leaves out. Every method's rate has r²SCAN's prefactor, in which any other mode within 15 cm⁻¹ of zero counts as 15. The modes are the whole cell's, at the lower cutoff. Structures and charges are r²SCAN's. A way that was still unjoined after a few rounds of NEBs was dropped, unless those put it under every joined hop, in which case more were run. In, Ga and Zn count as bonded to O, F or N within 2.65, 2.35 and 2.5 Å, and to Cl within 0.35 more. Two anions are bonded within 2.1 Å, or 2.3 with Cl. A metal's count of O leaves out an added O₂. Its bond to O is broken or made if it passes that length by 0.15 Å on both sides.", "film's_making": "The film is modelled by 8 cubic, periodic and stoichiometric cells of 168 atoms, with no surface and no hydrogen of their own. A learned potential cooled each from a melt, at 270 K/ps from 1,900 to 700 K, at no pressure. r²SCAN relaxed the cells to zero pressure, though a cube keeps a shear stress of about 1 GPa, and aged them: it put a vacancy (neutral, and +2) or a proton at each O, or a hydride beside each metal atom, relaxed, undid that and relaxed again, and kept any form that was over 0.04 eV lower with no O–O or metal–metal bond. A wider search can still find lower ones. A sputtered or ALD film isn't made so, and its structure may differ.", "known_errors": "At 14 sites of seven such defects in two compositions, r²SCAN's search was repeated with about twice the starts and paths. Two, of F and Cl in an O's place, found lower starts and hadn't ended. Of the others' 14 lowest barriers, eight stayed within 0.05 eV, and six fell, by 3 to 23%, so a lower hop is often missed. Converged again in cells four times as large, in r²SCAN at the lower cutoff, 13 barriers moved by 0.06 eV (root mean square; 4% of their mean), and one of them by about 20%. Another, which moves 26 atoms, didn't converge there. At the same structures, 94 r²SCAN barriers, none of them O₂'s, differed in VASP by 0.05 eV (root mean square; 4% of their mean), and the oxide ion's by 9%. Against the RPA at the same structures, 131 barriers of F, Cl, N₂ and the oxide ion differed by 8% in r²SCAN, 4% in HSE06, 5% in DD-PBE0 and 14% in HISS (root mean squares, over their mean of 1.3 eV). These defects' prefactors weren't tested, and nor was the harmonic approximation.", "lab_check": "We know of no measured barrier or rate that is surely this defect's, so these values are unchecked.", "cell": {"atoms": "In24 Ga24 Zn24 O96", "side_Å": 12.9, "film's_density_g/cm³": 5.75}, "site": "cell 7, site 73, an O that was chosen at random, apart from its cell's others", "charges": [{"charge": "−1", "start": {"it_is": "a chloride ion", "its_anions": [{"atom": "Cl", "its_metals_(and_how_many_O_each_has)": "Zn at 2.38 Å (5 O), Zn at 2.40 Å (4 O), In at 2.75 Å (4 O)", "Bader_charge_e": -0.66}]}, "search": "21 relaxations at neighbouring places, 26 NEBs and 30 saddles, some of which may be the same", "hops": [{"hop": "Cl moves to another place", "its_move_Å": 2.68, "its_metals": {"kept": "InZn", "lost": "Zn", "gained": "Ga"}, "saddles_on_the_way": 3, "film's_change": {"furthest_move": "Cl by 2.68 Å", "move_over_0.5_Å": "1 Cl, 5 O and 2 Zn", "bonds_broken": "2 In–O, 1 Ga–O and 3 Zn–O", "bonds_made": "2 In–O and 2 Zn–O"}, "saddle": {"its_unstable_mode_moves_most": "Cl", "its_anions": [{"atom": "Cl", "its_metals_(and_how_many_O_each_has)": "Zn at 2.47 Å (4 O), In at 2.63 Å (4 O), Zn at 2.80 Å (5 O)", "Bader_charge_e": -0.68}], "atoms_within_3.5_Å_of_the_moving_Cl_xyz": "Cl 0.00 0.00 0.00; Zn -1.23 -0.39 -2.10; In 2.15 -0.64 -1.37; Zn -1.04 -2.00 1.66; O 0.66 -0.90 -2.72; O 0.63 -1.05 2.69; O -2.85 0.04 -1.13; O -2.59 -0.63 1.75; O 0.99 2.05 2.26; O 2.80 -1.56 0.34; O -0.39 3.27 -0.36; Ga 1.84 -2.08 1.83; Ga 0.49 0.62 3.33", "imaginary_wavenumber_cm⁻¹": 44}, "end": {"it_is": "a chloride ion", "its_anions": [{"atom": "Cl", "its_metals_(and_how_many_O_each_has)": "Ga at 2.45 Å (4 O), In at 2.64 Å (4 O), Zn at 2.68 Å (4 O)", "Bader_charge_e": -0.66}]}, "end_over_the_start_eV": {"r²SCAN": 1.09, "HSE06": 1.12, "DD-PBE0": 1.13, "HISS": 1.19, "HSE06, relaxed": 1.11}, "barrier_eV": {"r²SCAN": 1.3, "HSE06": 1.29, "DD-PBE0": 1.3, "HISS": 1.31, "HSE06, relaxed": 1.28}, "barrier's_range_across_methods": {"eV": 0.03, "percent_of_their_mean": 2}, "zero-point_change_eV": 0.0, "rates": {"100 °C": {"prefactor_THz": 9.0, "log10_of_the_rate_per_second": {"r²SCAN": -4.6, "HSE06": -4.5, "DD-PBE0": -4.6, "HISS": -4.7, "HSE06, relaxed": -4.3}, "range_in_decades": 0.4}, "250 °C": {"prefactor_THz": 9.9, "log10_of_the_rate_per_second": {"r²SCAN": 0.5, "HSE06": 0.5, "DD-PBE0": 0.5, "HISS": 0.4, "HSE06, relaxed": 0.7}, "range_in_decades": 0.3}, "400 °C": {"prefactor_THz": 10.0, "log10_of_the_rate_per_second": {"r²SCAN": 3.3, "HSE06": 3.3, "DD-PBE0": 3.3, "HISS": 3.2, "HSE06, relaxed": 3.4}, "range_in_decades": 0.2}}}, {"hop": "Cl moves to another place", "its_move_Å": 2.74, "its_metals": {"kept": "none", "lost": "InZn2", "gained": "InGa2"}, "saddles_on_the_way": 2, "film's_change": {"furthest_move": "Cl by 2.74 Å", "move_over_0.5_Å": "1 Cl, 8 O, 3 Zn and 1 In", "bonds_broken": "2 In–O and 6 Zn–O", "bonds_made": "2 In–O and 4 Zn–O"}, "saddle": {"its_unstable_mode_moves_most": "O", "its_anions": [{"atom": "Cl", "its_metals_(and_how_many_O_each_has)": "Ga at 2.46 Å (4 O), In at 2.74 Å (4 O), In at 2.89 Å (6 O)", "Bader_charge_e": -0.69}], "moving_O's_metals": "Ga at 1.75 Å (4 O), Ga at 1.79 Å (4 O)", "atoms_within_3.5_Å_of_the_moving_O_xyz": "O 0.00 0.00 0.00; Ga -1.33 -0.40 1.07; Ga 0.67 0.27 -1.63; Cl 2.72 -0.47 0.19; O 1.55 1.95 -1.24; O -0.90 0.26 -2.65; O -2.79 0.62 0.34; O -0.97 0.07 2.81; O -2.15 -2.06 0.89; Zn 0.36 3.10 -0.10; Zn -2.65 0.42 -1.69; O 2.03 -0.56 -2.60; Zn 1.32 -3.20 0.06", "imaginary_wavenumber_cm⁻¹": 83}, "end": {"it_is": "a chloride ion", "its_anions": [{"atom": "Cl", "its_metals_(and_how_many_O_each_has)": "Ga at 2.45 Å (4 O), Ga at 2.51 Å (4 O), In at 2.82 Å (4 O)", "Bader_charge_e": -0.7}]}, "end_over_the_start_eV": {"r²SCAN": 1.05, "HSE06": 1.06, "DD-PBE0": 1.08, "HISS": 1.17, "HSE06, relaxed": 1.06}, "barrier_eV": {"r²SCAN": 1.3, "HSE06": 1.29, "DD-PBE0": 1.29, "HISS": 1.33, "HSE06, relaxed": 1.29}, "barrier's_range_across_methods": {"eV": 0.05, "percent_of_their_mean": 3}, "zero-point_change_eV": 0.0, "rates": {"100 °C": {"prefactor_THz": 3.8, "log10_of_the_rate_per_second": {"r²SCAN": -5.0, "HSE06": -4.8, "DD-PBE0": -4.9, "HISS": -5.4, "HSE06, relaxed": -4.8}, "range_in_decades": 0.6}, "250 °C": {"prefactor_THz": 3.9, "log10_of_the_rate_per_second": {"r²SCAN": 0.0, "HSE06": 0.2, "DD-PBE0": 0.1, "HISS": -0.2, "HSE06, relaxed": 0.2}, "range_in_decades": 0.4}, "400 °C": {"prefactor_THz": 3.9, "log10_of_the_rate_per_second": {"r²SCAN": 2.8, "HSE06": 3.0, "DD-PBE0": 2.9, "HISS": 2.6, "HSE06, relaxed": 3.0}, "range_in_decades": 0.3}}, "notes": ["Much of the cell rearranges on the way, so its barrier and prefactor may depend strongly on the cell's size."]}], "barriers_of_the_other_hops_that_were_found,_in_r²SCAN_at_the_lower_cutoff_eV": [1.41, 2.14]}], "note_on_the_runs": "A run of rough relaxations has up to four, with the time of all and the steps of the longest.", "run_times": ["rough r²SCAN relaxations of a search, in our DFT code, 6 runs (169 atoms): 633 to 2,038 s each on 4 vCPUs (AMD EPYC, Intel Xeon).", "rough r²SCAN bands, with their saddles and descents, in our DFT code, 26 runs (169 atoms): 249 to 9,575 s each on 4 vCPUs (AMD EPYC, Intel Xeon).", "r²SCAN saddle search and single point, in our DFT code, 2 runs (169 atoms): 933 to 1,041 s each on 8 vCPUs (Intel Xeon).", "single points in HSE06, DD-PBE0, HISS, with the search for lower states, in our DFT code, 4 runs (169 atoms): 45 to 52 s each on one H100.", "HSE06 saddle search and single point, in our DFT code, 2 runs (169 atoms): 35 to 39 s each on one H100.", "r²SCAN relaxation and single point, in our DFT code, 2 runs (169 atoms): 176 to 240 s each on 8 vCPUs (AMD EPYC).", "HSE06 relaxation and single point, in our DFT code, 2 runs (169 atoms): 23 to 24 s each on one H100.", "the whole cell's rough r²SCAN force constants, by finite differences, in our DFT code, 3 runs (169 atoms): 201 to 206 s each on one H100."]}